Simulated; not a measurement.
{"material": "Pm-3m Sc₃InN(100) on F-43m CdTe(110)", "family": "metals on semiconductors and insulators", "design": {"substrate": "CdTe", "film": "Sc3InN", "fit": 1}, "method": "One abrupt interface between two stoichiometric slabs in vacuum, at 0 K, with the film strained to the substrate. Indices are on the axes of each space group's standard setting. Each crystal was relaxed beforehand in r²SCAN+rVV10 in VASP. The learned potential PET-MAD ranked its faces and endings, and with D3 chose the arrangement, and but for magnetic metals and some other magnets set the film's thinning and inner displacements and each slab's far face, which DFT holds as they are. r²SCAN+rVV10 in our DFT code (PAW, 480 eV, dipole correction) relaxed up to 6 Å on each side of the interface, and the same atoms of each slab alone, for up to three pairs of endings. The values are those of the pair with the highest work of separation less the cost of its two cuts, which is the potential's less what the bare slabs gain in DFT. Band edges are those of the unstrained bulk crystals in HSE06, plus any spin–orbit shift from r²SCAN in VASP, lined up by the atoms' potentials in each slab's middle, and followed to the interface along any field there.", "check_against_measurements": {"summary": "The barriers were compared with published measurements on 249 pairs, whatever face was measured and with a pair's two barriers related by its measured gap, and were 0.45 eV off for electrons and 0.53 for holes (root mean square), with the largest misses on wide gaps. Their differences between two substrates under one metal beat predicting none, though for electrons only narrowly without the gaps of over 5 eV, but those between two metals on one substrate didn't: they were 0.44 eV off against 0.38, though 70% of those measured at 0.2 eV or more had the right sign. The works were compared with those of 62 pairs, mostly from liquid drops on ceramics or glass and then raised by 28% (the median by which the solid metals' calculated surface energies exceed their liquids' measured surface tensions), and were 0.76 J/m² too high on average, most of all on nitrides, SiC and diamond, and their differences were worse than predicting none (1.04 against 0.54 J/m²). The dipole is unchecked. Where two metals' barriers were calculated to differ by 0.65 eV or more, the measured difference was typically a third of that, so a ranking of metals is the calculation's, and may not hold in real contacts. The 25 electron barriers that were calculated at 0.6 eV or less, with 1.5 eV or more for holes, were 0.5 eV too low on average. About a fifth of the library was added after this comparison: most of its magnets, ordered alloys and semimetals, every crystal of over 24 atoms, and those with Pr, Nd or a noble gas. Eleven electron barriers with those metals, seven of them Cr's, were then 0.77 eV off, or 0.43 without Cr on BN, which was 2.2 eV too low. Three more were stopped unfinished.", "properties": {"electron barrier": {"bar": "missed, with an error in a change of substrate of 0.63 eV, against a bar of 0.40 and 1.31 for predicting no change", "least_change_taken_as_resolved": "0.65 eV"}, "hole barrier": {"bar": "missed, with an error in a change of substrate of 0.80 eV, against a bar of 0.40 and 1.71 for predicting no change", "least_change_taken_as_resolved": "0.8 eV"}}, "failed": {"a barrier's change between two metals on one substrate": "an error of 0.44 eV, against a bar of 0.40 and 0.38 for predicting no change", "work of separation": "an error in a change of 1.04 J/m², against a bar of 0.45 and 0.54 for predicting no change"}}, "known_limit": "Against measurements of liquid metals on crystals with a gap, this method's works of separation did worse than predicting no change. They are those of ideal, clean faces, and can be many times the measured ones, above all on diamond, SiC and nitrides. Our DFT code often warns that a k-mesh, which is shifted off Γ, lacks the crystal's symmetry. For 107 bulk crystals with that warning, the HSE06 gaps were within 0.1 eV of VASP's. Its effect on the slabs is untested.", "warnings": ["Nothing tests how far the two crystals would react in time, or whether this interface could be grown. Other faces, endings or oxygen contents can give very different values."], "caution": "Some of these results are doubtful; see the notes after them.", "substrate": {"formula": "CdTe", "space_group": "F-43m", "lattice_lengths_A": [6.527, 6.527, 6.527], "face": "(110)", "cells_in_the_ending": 1, "outer_planes_before_relaxing": "CdTe, CdTe at 2.3 Å", "on_the_relaxed_bare_face": "each element's outermost atom lies at a depth of 0.0 Å for Te and 0.8 Å for Cd", "hse06_gap_eV": 1.29, "r2scan_rvv10_gap_without_spin_orbit_coupling_eV": 1.17, "spin_orbit_coupling_included": true, "bare_ionisation_energy_eV": 5.45, "bare_electron_affinity_eV": 4.16}, "film": {"formula": "Sc3InN", "space_group": "Pm-3m", "lattice_lengths_A": [4.453, 4.453, 4.453], "face": "(100)", "cells_in_the_ending": 1, "outer_planes_before_relaxing": "Sc₂N, ScIn at 2.2 Å", "on_the_relaxed_bare_face": "each element's outermost atom lies at a depth of 0.0 Å for Sc, 0.2 Å for N and 2.3 Å for In", "note": "The lattice lengths are the unstrained crystal's, and the bare levels the strained film's.", "bare_work_function_eV": 3.37}, "fit": "3 cells of Sc₃InN(100) on 2 of CdTe(110), with [010] along [1-10], in 60.2 Å² and 85 atoms; the film is strained by +3.6% and −2.3% in the plane and +0.0% along its normal", "values": {"electron_barrier_eV": -0.39, "hole_barrier_eV": 1.68, "work_of_separation_J_per_m2": 1.43, "shortest_distance_across_A": 2.94, "interface_dipole_eV": -0.39}, "standard_errors": {"electron_barrier_eV": 0.39, "hole_barrier_eV": 0.39, "interface_dipole_eV": 0.39}, "definitions": {"electron_barrier_eV": "The substrate's conduction edge less the Fermi level.", "hole_barrier_eV": "The Fermi level less the substrate's valence edge.", "work_of_separation_J_per_m2": "The energy to part the interface into two relaxed slabs, with the film still strained.", "shortest_distance_across_A": "The shortest distance between an atom of the substrate and one of the film.", "interface_dipole_eV": "How far joining raises the film's levels against the substrate's, from where a common vacuum level puts them.", "standard_errors": "Rough allowances for tied endings, a field in a slab, charge in r²SCAN's bands or a semimetal's gap on the k-mesh. They aren't statistical, and leave out the method's own error."}, "search": ["the learned potential PET-MAD, with D3's dispersion, relaxed 32 placings of 2 pairs of endings, and has a work of separation of 1.64 J/m² for this one", "CdTe ends, before relaxing and in one cell of its face, in CdTe, CdTe at 2.3 Å", "Sc₃InN ends, before relaxing and in one cell of its face, in Sc₂N, ScIn at 2.2 Å"], "other_endings": ["in the same DFT with Sc₃InN ending in ScIn, Sc₂N at 2.2 Å, which ranks 0.44 J/m² behind: electron barrier 0.27 eV, hole barrier 1.02 eV, dipole −0.81 eV and work of separation 0.99 J/m², with a bare work function of 3.61 eV for Sc₃InN and In–Cd nearest across (its joined cell's furthest atom, of Cd, moved 0.63 Å)"], "bonding": "shortest distance across 2.94 Å (Sc–Te, the film's atom first); contacts within 1.17 times their covalent radii and 0.7 Å of both atoms' shortest: Sc–Te 8.3 per nm² at 2.94–3.46 Å, Sc–Cd 13.3 per nm² at 3.07–3.25 Å", "structure": {"cell_A": [[4.615, 0.0, 0.0], [0.0, 13.054, 0.0], [0.0, 0.0, 48.0]], "symbols": "Cd Te Cd Te Cd Te Cd Te Cd Te Cd Te Cd Te Cd Te Cd Te Cd Te Cd Te Cd Te Cd Te Cd Te Cd Te Cd Te Cd Te Cd Te Cd Te Cd Te Sc In Sc Sc N Sc In Sc Sc N Sc In Sc Sc N Sc In Sc Sc N Sc In Sc Sc N Sc In Sc Sc N Sc In Sc Sc N Sc In Sc Sc N Sc In Sc Sc N", "substrate_atoms": 40, "positions_from_the_learned_potential_A": [[2.3, 3.73, 7.4], [4.61, 5.04, 6.59], [4.61, 12.99, 9.01], [2.3, 1.58, 9.14], [2.31, 3.26, 11.4], [0.0, 4.9, 11.4], [0.0, 6.53, 13.71], [2.31, 1.63, 13.71], [2.31, 3.26, 16.02], [0.0, 4.9, 16.02], [0.0, 0.0, 18.33], [2.31, 1.63, 18.33], [2.31, 3.26, 20.63], [0.0, 4.9, 20.63], [0.0, 0.0, 22.94], [2.31, 1.63, 22.94], [2.31, 3.59, 24.89], [4.61, 5.05, 25.43], [4.61, 10.54, 28.1], [4.61, 1.84, 28.32], [2.3, 10.26, 7.4], [4.61, 11.57, 6.59], [4.61, 6.46, 9.01], [2.3, 8.11, 9.14], [2.31, 9.79, 11.4], [0.0, 11.42, 11.4], [0.0, 13.05, 13.71], [2.31, 8.16, 13.71], [2.31, 9.79, 16.02], [0.0, 11.42, 16.02], [0.0, 6.53, 18.33], [2.31, 8.16, 18.33], [2.31, 9.79, 20.63], [0.0, 11.42, 20.63], [0.0, 6.53, 22.94], [2.31, 8.16, 22.94], [2.32, 9.99, 25.0], [0.01, 11.56, 25.38], [4.62, 6.25, 28.06], [2.29, 8.39, 27.42], [2.3, 4.0, 41.41], [4.61, 6.17, 41.32], [4.61, 4.0, 39.25], [2.3, 6.17, 39.24], [2.3, 3.99, 39.24], [2.3, 4.0, 37.03], [4.61, 6.17, 36.99], [4.61, 4.0, 34.81], [2.3, 6.17, 34.81], [2.3, 4.0, 34.81], [2.3, 3.99, 32.56], [4.61, 6.17, 32.58], [4.61, 4.05, 30.29], [2.3, 6.21, 30.18], [2.3, 4.02, 30.44], [2.3, 12.7, 41.41], [4.61, 1.82, 41.32], [4.61, 12.7, 39.25], [2.3, 1.82, 39.24], [2.3, 12.7, 39.24], [2.3, 12.7, 37.03], [4.61, 1.82, 36.99], [4.61, 12.7, 34.81], [2.3, 1.82, 34.81], [2.3, 12.7, 34.81], [2.3, 12.7, 32.56], [4.61, 1.82, 32.56], [4.61, 12.66, 30.29], [2.3, 1.82, 30.14], [2.3, 12.68, 30.44], [2.3, 8.35, 41.41], [4.61, 10.52, 41.32], [4.61, 8.35, 39.25], [2.3, 10.52, 39.24], [2.3, 8.35, 39.24], [2.3, 8.35, 37.03], [4.61, 10.52, 36.99], [4.61, 8.35, 34.81], [2.3, 10.53, 34.81], [2.3, 8.35, 34.81], [2.3, 8.36, 32.61], [4.61, 10.52, 32.58], [4.61, 8.35, 30.3], [2.3, 10.49, 30.15], [2.3, 8.33, 30.57]], "relaxed_positions_A": [[2.3, 3.73, 7.4], [4.61, 5.04, 6.59], [4.61, 12.99, 9.01], [2.3, 1.58, 9.14], [2.31, 3.26, 11.4], [0.0, 4.9, 11.4], [0.0, 6.53, 13.71], [2.31, 1.63, 13.71], [2.31, 3.26, 16.02], [0.0, 4.9, 16.02], [0.0, 0.0, 18.33], [2.31, 1.63, 18.33], [2.31, 3.26, 20.63], [0.0, 4.9, 20.63], [0.0, 0.0, 22.94], [2.31, 1.63, 22.94], [2.31, 3.59, 24.89], [4.61, 5.05, 25.4], [4.61, 10.56, 28.09], [4.61, 1.83, 28.33], [2.3, 10.26, 7.4], [4.61, 11.57, 6.59], [4.61, 6.46, 9.01], [2.3, 8.11, 9.14], [2.31, 9.79, 11.4], [0.0, 11.42, 11.4], [0.0, 13.05, 13.71], [2.31, 8.16, 13.71], [2.31, 9.79, 16.02], [0.0, 11.42, 16.02], [0.0, 6.53, 18.33], [2.31, 8.16, 18.33], [2.31, 9.79, 20.63], [0.0, 11.42, 20.63], [0.0, 6.53, 22.94], [2.31, 8.16, 22.94], [2.31, 9.99, 25.05], [0.0, 11.6, 25.34], [4.61, 6.32, 28.05], [2.3, 8.46, 27.47], [2.3, 3.99, 41.43], [4.61, 6.16, 41.35], [4.61, 3.99, 39.28], [2.3, 6.16, 39.27], [2.3, 3.98, 39.27], [2.3, 3.99, 37.06], [4.61, 6.16, 37.02], [4.61, 3.99, 34.84], [2.3, 6.16, 34.84], [2.3, 3.99, 34.84], [2.3, 3.96, 32.6], [4.61, 6.16, 32.61], [4.61, 4.0, 30.32], [2.3, 6.19, 30.33], [2.3, 4.01, 30.47], [2.3, 12.69, 41.43], [4.61, 1.81, 41.35], [4.61, 12.69, 39.28], [2.3, 1.81, 39.27], [2.3, 12.69, 39.27], [2.3, 12.69, 37.06], [4.61, 1.81, 37.02], [4.61, 12.69, 34.84], [2.3, 1.81, 34.84], [2.3, 12.69, 34.84], [2.3, 12.7, 32.59], [4.61, 1.82, 32.6], [4.61, 12.69, 30.33], [2.3, 1.81, 30.14], [2.3, 12.67, 30.47], [2.3, 8.34, 41.43], [4.61, 10.51, 41.35], [4.61, 8.34, 39.28], [2.3, 10.51, 39.27], [2.3, 8.34, 39.27], [2.3, 8.34, 37.06], [4.61, 10.51, 37.02], [4.61, 8.34, 34.84], [2.3, 10.52, 34.84], [2.3, 8.34, 34.84], [2.3, 8.35, 32.66], [4.61, 10.52, 32.6], [4.61, 8.34, 30.36], [2.3, 10.48, 30.27], [2.3, 8.33, 30.6]], "largest_force_eV_per_A": 0.02}, "notes_on_the_results": {"warnings": ["The Fermi level has reached r²SCAN's own conduction band, whose carriers hold it back, so the barriers are less sure. The edges are read just behind the relaxed atoms.", "A negative barrier's size isn't reliable, since the edges were corrected after the charge had settled, and the k-mesh misses the band's extremum. It means that there is little or no barrier, and that the other is about the gap.", "The joined cell has rearranged, moving an atom of Cd in CdTe by 2.6 Å, and another search could end elsewhere.", "The crystals have begun to react or mix, and the values include that. These atoms have lost at least half of their shortest bonds to their own crystal, and are bonded to the other: 1 Te of CdTe (from Cd to Sc)."]}, "run_times": ["structure search with the learned potential PET-MAD and D3 (85 atoms): 267 s on 16 vCPUs (AMD EPYC).", "r²SCAN+rVV10 potentials and edges of a bulk crystal in our DFT code (2 atoms): 4 s on 16 vCPUs (AMD EPYC).", "HSE06 band edges of a bulk crystal in our DFT code (2 atoms): 9 s on 16 vCPUs (AMD EPYC).", "r²SCAN+rVV10 relaxation of a slab in our DFT code, 5 runs (40 to 85 atoms): 26 to 373 s each on 16 vCPUs (AMD EPYC, Intel Xeon).", "r²SCAN+rVV10 single point of a slab in our DFT code, 5 runs (40 to 85 atoms): 62 to 665 s each on 16 vCPUs (AMD EPYC, Intel Xeon)."]}